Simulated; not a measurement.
{"material": "I4/mmm MoSi₂(001) on F-43m ScNiBi(100)", "family": "metals on semiconductors and insulators", "design": {"substrate": "ScNiBi", "film": "MoSi2", "fit": 1}, "method": "One abrupt interface between two stoichiometric slabs in vacuum, at 0 K, with the film strained to the substrate. Indices are on the axes of each space group's standard setting. Each crystal was relaxed beforehand in r²SCAN+rVV10 in VASP. The learned potential PET-MAD ranked its faces and endings, and with D3 chose the arrangement, and but for magnetic metals and some other magnets set the film's thinning and inner displacements and each slab's far face, which DFT holds as they are. r²SCAN+rVV10 in our DFT code (PAW, 480 eV, dipole correction) relaxed up to 6 Å on each side of the interface, and the same atoms of each slab alone, for up to three pairs of endings. The values are those of the pair with the highest work of separation less the cost of its two cuts, which is the potential's less what the bare slabs gain in DFT. Band edges are those of the unstrained bulk crystals in HSE06, plus any spin–orbit shift from r²SCAN in VASP, lined up by the atoms' potentials in each slab's middle, and followed to the interface along any field there.", "check_against_measurements": {"summary": "The barriers were compared with published measurements on 249 pairs, whatever face was measured and with a pair's two barriers related by its measured gap, and were 0.45 eV off for electrons and 0.53 for holes (root mean square), with the largest misses on wide gaps. Their differences between two substrates under one metal beat predicting none, though for electrons only narrowly without the gaps of over 5 eV, but those between two metals on one substrate didn't: they were 0.44 eV off against 0.38, though 70% of those measured at 0.2 eV or more had the right sign. The works were compared with those of 62 pairs, mostly from liquid drops on ceramics or glass and then raised by 28% (the median by which the solid metals' calculated surface energies exceed their liquids' measured surface tensions), and were 0.76 J/m² too high on average, most of all on nitrides, SiC and diamond, and their differences were worse than predicting none (1.04 against 0.54 J/m²). The dipole is unchecked. Where two metals' barriers were calculated to differ by 0.65 eV or more, the measured difference was typically a third of that, so a ranking of metals is the calculation's, and may not hold in real contacts. The 25 electron barriers that were calculated at 0.6 eV or less, with 1.5 eV or more for holes, were 0.5 eV too low on average. About a fifth of the library was added after this comparison: most of its magnets, ordered alloys and semimetals, every crystal of over 24 atoms, and those with Pr, Nd or a noble gas. Eleven electron barriers with those metals, seven of them Cr's, were then 0.77 eV off, or 0.43 without Cr on BN, which was 2.2 eV too low. Three more were stopped unfinished.", "properties": {"electron barrier": {"bar": "missed, with an error in a change of substrate of 0.63 eV, against a bar of 0.40 and 1.31 for predicting no change", "least_change_taken_as_resolved": "0.65 eV"}, "hole barrier": {"bar": "missed, with an error in a change of substrate of 0.80 eV, against a bar of 0.40 and 1.71 for predicting no change", "least_change_taken_as_resolved": "0.8 eV"}}, "failed": {"a barrier's change between two metals on one substrate": "an error of 0.44 eV, against a bar of 0.40 and 0.38 for predicting no change", "work of separation": "an error in a change of 1.04 J/m², against a bar of 0.45 and 0.54 for predicting no change"}}, "known_limit": "Against measurements of liquid metals on crystals with a gap, this method's works of separation did worse than predicting no change. They are those of ideal, clean faces, and can be many times the measured ones, above all on diamond, SiC and nitrides. Our DFT code often warns that a k-mesh, which is shifted off Γ, lacks the crystal's symmetry. For 107 bulk crystals with that warning, the HSE06 gaps were within 0.1 eV of VASP's. Its effect on the slabs is untested.", "warnings": ["Spin–orbit coupling may close or invert ScNiBi's gap, which these edges don't allow for, so they may be out by a few tenths of an eV.", "Nothing tests how far the two crystals would react in time, or whether this interface could be grown. Other faces, endings or oxygen contents can give very different values."], "caution": "Some of these results are doubtful; see the notes after them.", "substrate": {"formula": "ScNiBi", "space_group": "F-43m", "lattice_lengths_A": [6.195, 6.195, 6.195], "face": "(100)", "cells_in_the_ending": 2, "outer_planes_before_relaxing": "Ni, Sc₂Bi₂ at 1.5 Å", "on_the_relaxed_bare_face": "each element's outermost atom lies at a depth of 0.0 Å for Ni, 1.0 Å for Bi and 1.3 Å for Sc", "hse06_gap_eV": 0.2, "r2scan_rvv10_gap_without_spin_orbit_coupling_eV": 0.26, "spin_orbit_coupling_included": true, "bare_ionisation_energy_eV": 3.68, "bare_electron_affinity_eV": 3.47}, "film": {"formula": "MoSi2", "space_group": "I4/mmm", "lattice_lengths_A": [3.198, 3.198, 7.817], "face": "(001)", "cells_in_the_ending": 1, "outer_planes_before_relaxing": "Si, Mo at 1.3 Å, Si at 2.6 Å", "on_the_relaxed_bare_face": "each element's outermost atom lies at a depth of 0.0 Å for Si and 1.3 Å for Mo", "note": "The lattice lengths are the unstrained crystal's, and the bare levels the strained film's.", "bare_work_function_eV": 4.63}, "fit": "4 cells of MoSi₂(001) on 2 of ScNiBi(100), with [010] along [001], in 38.4 Å² and 84 atoms; the film is strained by −3.1% and −3.1% in the plane and +1.7% along its normal", "values": {"electron_barrier_eV": 0.23, "hole_barrier_eV": -0.02, "work_of_separation_J_per_m2": 2.67, "shortest_distance_across_A": 2.15, "interface_dipole_eV": 0.93}, "standard_errors": {"electron_barrier_eV": 0.2, "hole_barrier_eV": 0.2, "interface_dipole_eV": 0.2}, "definitions": {"electron_barrier_eV": "The substrate's conduction edge less the Fermi level.", "hole_barrier_eV": "The Fermi level less the substrate's valence edge.", "work_of_separation_J_per_m2": "The energy to part the interface into two relaxed slabs, with the film still strained.", "shortest_distance_across_A": "The shortest distance between an atom of the substrate and one of the film.", "interface_dipole_eV": "How far joining raises the film's levels against the substrate's, from where a common vacuum level puts them.", "standard_errors": "Rough allowances for tied endings, a field in a slab, charge in r²SCAN's bands or a semimetal's gap on the k-mesh. They aren't statistical, and leave out the method's own error."}, "search": ["the learned potential PET-MAD, with D3's dispersion, relaxed 32 placings, and has a work of separation of 2.60 J/m² for this one", "ScNiBi(100) is made neutral by a partly filled outer plane, and ends, before relaxing and in 2 cells of its face, in Ni, Sc₂Bi₂ at 1.5 Å", "MoSi₂ ends, before relaxing and in one cell of its face, in Si, Mo at 1.3 Å, Si at 2.6 Å"], "other_endings": [], "bonding": "shortest distance across 2.15 Å (Si–Ni, the film's atom first); contacts within 1.17 times their covalent radii and 0.7 Å of both atoms' shortest: Si–Ni 5.2 per nm² at 2.15 Å, Si–Sc 5.2 per nm² at 2.76–2.77 Å", "structure": {"cell_A": [[4.381, 4.381, 0.0], [-4.381, 4.381, 0.0], [0.0, 0.0, 50.4]], "symbols": "Ni Sc Bi Sc Bi Ni Ni Sc Bi Sc Bi Ni Ni Sc Bi Sc Bi Ni Ni Sc Bi Sc Bi Ni Ni Sc Bi Sc Bi Ni Ni Sc Bi Sc Bi Ni Ni Sc Bi Sc Bi Ni Ni Sc Bi Sc Bi Ni Si Mo Si Si Mo Si Si Mo Si Si Mo Si Si Mo Si Si Mo Si Si Mo Si Si Mo Si Si Mo Si Si Mo Si Si Mo Si Si Mo Si", "substrate_atoms": 48, "positions_from_the_learned_potential_A": [[2.18, 4.38, 7.25], [2.19, 2.29, 8.55], [-0.14, 4.39, 8.29], [2.19, 6.49, 8.55], [-4.25, 4.39, 8.29], [-0.0, 2.19, 9.99], [-0.0, 6.58, 9.99], [-0.0, 0.0, 11.48], [2.19, 6.57, 11.55], [-0.0, 4.38, 11.48], [2.19, 2.19, 11.55], [2.19, 4.38, 13.06], [-2.19, 4.38, 13.06], [2.19, 2.19, 14.61], [0.0, 4.38, 14.61], [-2.19, 2.19, 14.61], [-0.0, 8.76, 14.61], [0.0, 2.19, 16.16], [0.0, 6.57, 16.16], [-4.38, 4.38, 17.71], [2.19, 6.57, 17.71], [0.0, 4.38, 17.71], [2.19, 2.19, 17.71], [2.19, 4.38, 19.26], [-2.19, 4.38, 19.26], [2.19, 2.19, 20.81], [-0.0, 4.38, 20.81], [2.19, 6.57, 20.81], [4.38, 4.38, 20.81], [0.0, 2.19, 22.36], [0.0, 6.57, 22.36], [-4.38, 4.38, 23.9], [2.19, 6.57, 23.9], [0.0, 4.38, 23.9], [2.19, 2.19, 23.9], [2.19, 4.38, 25.45], [-2.19, 4.38, 25.45], [-2.18, 6.57, 26.93], [0.01, 4.38, 27.05], [2.18, 6.57, 26.93], [4.37, 4.38, 27.05], [-0.0, 2.19, 28.51], [-0.0, 6.57, 28.54], [4.19, 4.36, 30.38], [-2.15, 2.27, 29.97], [0.18, 4.41, 30.39], [-2.24, 6.49, 29.97], [-2.2, 4.38, 31.5], [1.09, 3.29, 43.15], [-1.1, 3.29, 41.83], [1.09, 3.29, 40.58], [3.28, 3.29, 39.26], [1.08, 3.29, 37.96], [-1.1, 3.29, 36.65], [1.07, 3.26, 35.32], [-1.11, 3.3, 34.03], [1.15, 3.29, 32.72], [3.28, 5.48, 43.15], [1.09, 5.48, 41.83], [3.28, 5.48, 40.58], [1.08, 1.1, 39.26], [3.27, 5.48, 37.96], [1.09, 5.47, 36.66], [-1.08, 1.13, 35.32], [1.09, 5.46, 34.11], [3.22, 5.47, 32.71], [-1.1, 5.48, 43.15], [1.09, 1.1, 41.83], [-1.1, 5.48, 40.58], [1.08, 5.48, 39.26], [-1.11, 5.48, 37.96], [1.08, 1.1, 36.65], [-1.12, 5.48, 35.34], [-3.29, 5.47, 34.03], [-0.98, 5.62, 32.78], [1.09, 7.67, 43.15], [3.28, 3.29, 41.83], [1.09, 7.67, 40.58], [-1.11, 3.29, 39.26], [1.08, 7.67, 37.96], [3.27, 3.29, 36.66], [-3.28, 3.28, 35.34], [3.27, 3.31, 34.11], [0.96, 7.52, 32.78]], "relaxed_positions_A": [[2.18, 4.38, 7.25], [2.19, 2.29, 8.55], [-0.14, 4.39, 8.29], [2.19, 6.49, 8.55], [-4.25, 4.39, 8.29], [-0.0, 2.19, 9.99], [-0.0, 6.58, 9.99], [-0.0, 0.0, 11.48], [2.19, 6.57, 11.55], [-0.0, 4.38, 11.48], [2.19, 2.19, 11.55], [2.19, 4.38, 13.06], [-2.19, 4.38, 13.06], [2.19, 2.19, 14.61], [0.0, 4.38, 14.61], [-2.19, 2.19, 14.61], [0.0, 8.76, 14.61], [0.0, 2.19, 16.16], [0.0, 6.57, 16.16], [-4.38, 4.38, 17.71], [2.19, 6.57, 17.71], [0.0, 4.38, 17.71], [2.19, 2.19, 17.71], [2.19, 4.38, 19.26], [-2.19, 4.38, 19.26], [2.19, 2.19, 20.81], [0.0, 4.38, 20.81], [2.19, 6.57, 20.81], [4.38, 4.38, 20.81], [0.0, 2.19, 22.36], [0.0, 6.57, 22.36], [-4.38, 4.38, 23.9], [2.19, 6.57, 23.9], [0.0, 4.38, 23.9], [2.19, 2.19, 23.9], [2.19, 4.38, 25.45], [-2.19, 4.38, 25.45], [-2.19, 6.58, 26.96], [-0.0, 4.38, 27.04], [2.19, 6.57, 26.96], [4.38, 4.38, 27.04], [-0.0, 2.19, 28.52], [-0.0, 6.57, 28.55], [4.24, 4.35, 30.36], [-2.14, 2.26, 29.99], [0.14, 4.41, 30.36], [-2.24, 6.51, 29.99], [-2.2, 4.38, 31.53], [1.09, 3.29, 43.2], [-1.1, 3.29, 41.88], [1.09, 3.29, 40.63], [3.28, 3.29, 39.31], [1.09, 3.29, 38.01], [-1.1, 3.29, 36.67], [1.06, 3.25, 35.34], [-1.1, 3.3, 34.01], [1.12, 3.31, 32.7], [3.28, 5.48, 43.2], [1.09, 5.48, 41.88], [3.28, 5.48, 40.63], [1.09, 1.1, 39.31], [3.28, 5.48, 38.01], [1.09, 5.47, 36.68], [-1.08, 1.13, 35.34], [1.1, 5.45, 34.11], [3.25, 5.46, 32.7], [-1.1, 5.48, 43.2], [1.09, 1.1, 41.88], [-1.1, 5.48, 40.63], [1.09, 5.48, 39.31], [-1.1, 5.48, 38.01], [1.09, 1.09, 36.68], [-1.12, 5.48, 35.34], [-3.3, 5.46, 34.01], [-0.95, 5.63, 32.77], [1.09, 7.67, 43.2], [3.28, 3.29, 41.88], [1.09, 7.67, 40.63], [-1.1, 3.29, 39.31], [1.09, 7.67, 38.01], [3.27, 3.29, 36.68], [-3.28, 3.29, 35.35], [3.26, 3.31, 34.11], [0.93, 7.52, 32.77]], "largest_force_eV_per_A": 0.029}, "notes_on_the_results": {"warnings": ["ScNiBi's bare levels, and so the dipole, are those of its partly filled plane, and may be far from a real surface's. So may the line-up, where the crystals hardly bond.", "The Fermi level has reached r²SCAN's own valence band, whose carriers hold it back, so the barriers are less sure. The edges are read just behind the relaxed atoms.", "A negative barrier's size isn't reliable, since the edges were corrected after the charge had settled, and the k-mesh misses the band's extremum. It means that there is little or no barrier, and that the other is about the gap."]}, "run_times": ["structure search with the learned potential PET-MAD and D3 (84 atoms): 82 s on 16 vCPUs (AMD EPYC).", "r²SCAN+rVV10 potentials and edges of a bulk crystal in our DFT code (3 atoms): 10 s on 16 vCPUs (AMD EPYC).", "HSE06 band edges of a bulk crystal in our DFT code (3 atoms): 7 s on 16 vCPUs (AMD EPYC).", "r²SCAN+rVV10 relaxation of a slab in our DFT code, 3 runs (36 to 84 atoms): 61 to 248 s each on 16 vCPUs (AMD EPYC).", "r²SCAN+rVV10 single point of a slab in our DFT code, 3 runs (36 to 84 atoms): 33 to 290 s each on 16 vCPUs (AMD EPYC)."]}